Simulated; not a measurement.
{"subject": "Diffusion of S along the Σ5 (210)[001] symmetric tilt boundary of Ag (fcc)", "series": ["Solutes and the host's own atoms diffusing along the Σ5 (210)[001] symmetric tilt boundary of Ag (fcc), in which the moving element changes", "Diffusion of S along grain boundaries of Ag (fcc), in which the boundary changes", "Diffusion of S along the Σ5 (210)[001] symmetric tilt boundary of metals, in which the host changes"], "method": "Plane-wave PAW r²SCAN, at a cutoff of 420 eV, with no spin–orbit coupling, zero-point energy, tunnelling or entropy. The periodic cell has 116 sites and one defect, 8.2 Å from its images. Its size is fixed, as are the atoms at its second boundary, 13.6 Å away. The perfect crystal's cell has 108 sites, and meshes that are about as dense. A learned potential proposed the defect's forms and the hops between them, some of several atoms at once, within about 4.5 Å of the boundary. An optimiser of ours then relaxed on r²SCAN's forces the forms that might be lowest, and the forms and saddles of the lowest routes, aiming at 0.03 eV/Å, on 5 k-points and with a Gaussian smearing of 0.25 eV. Those runs had no spin. It passed by those of the host's hops that the potential, corrected by the case's DFT results, put about 0.3 eV or more under their route's top. Hops in which atoms pass from site to site in a ring round the cell were left out. Each relaxed hop was traced from end to end, in steps that move no atom by more than about 1 Å, so a short one may have no points but its ends and its top. No frequencies were calculated. Each energy is a single point on 27 k-points, with a search for lower electronic states, extrapolated from a smearing of 0.15 eV. There the program solves a few k-points and interpolates to the rest, and the search's trials take a coarser mesh. The other methods are such single points on r²SCAN's deciding structures, on 27 k-points, scaled to their own volume of Ag: PBEsol (330 eV, lengths × 0.9869) and RPBE (330 eV, lengths × 1.0255). Lengths, charges and moments are r²SCAN's. A route is a chain of hops that carries S on without end, at least partly along the named direction, and its migration barrier is its highest point over that defect's lowest form. A guest and its vacancy or extra atom travel together, within about half the cell's width, so routes on which they part are left out. Each activation energy counts from the lowest state in its own cell, so where the boundary binds the mover it can have a higher one than the crystal and still carry more. An activation energy adds the cost of forming that defect from the lowest state of S in the same cell, with the host's atoms taken from or given to the perfect crystal.", "known_errors": "In random cases without a gap, a second search, twice as hard and on another potential, changed the easiest direction's value by 0.03 eV on average (2% of the mean value), and by over 0.1 eV in 4 of 32, and the other direction's by 0.02 eV on average (1% of the mean value), and by over 0.1 eV in 3 of 32. In tests, mostly of metals' grain boundaries, a new search in a cell of about twice the area changed the easiest direction's value by 0.15 eV on average (8% of the mean value), and by over 0.1 eV in 7 of 12, and the other direction's by 0.13 eV on average (6% of the mean value), and by over 0.1 eV in 3 of 11. One ordered boundary or interface at 0 K isn't a real one, which is more disordered and has many routes.", "lab_check": "This sort missed its lab check, of activation energies in metals. Differences between guests in one metal were off by 0.41 eV, or 148% of their measured size. Differences between metals' self-diffusion were off by 0.50 eV, or 54% of their measured size. Most guests' measurements are of the triple product, which includes segregation, and were compared with the route's top over the guest in the perfect crystal. The median of three of our higher-energy boundaries stood for a polycrystal. Each was taken in its easiest direction, though a real polycrystal needs the harder ones too.", "clean_boundary": {"method": "r²SCAN", "crystal": "fcc", "sigma": 5, "disorientation_deg": 36.87, "energy_J_m2": 0.581, "excess_volume_A": 0.32, "work_of_separation_J_m2": 1.65, "roomiest_hole_radius_A": 2.2, "roomiest_hole_radius_in_the_bulk_A": 2.05, "repeat_in_coincidence_cells": 4, "found_by": "A search of 2,314 trials on interatomic potentials, ranked by the learned PET-MAD, varied the grains' slide, the boundary's number of atoms and its repeat, at the crystal's composition. r²SCAN relaxed the lowest candidates, and this is the lowest of those that ended soundly, or the simplest that ties with it. Another form lies within 3% of its energy."}, "doubts": ["Some of these results are doubtful; see the notes after them."], "in_the_perfect_crystal": [{"defect": "S on a site", "searched": {"PET-MAD": {"starts": 5, "forms": 1}, "r²SCAN": {"forms": 1}}, "forms": [{"form": "A", "S": {"neighbours_A": {"Ag": [2.91, 2.91, 2.91, 2.91, 2.92, 2.92, 2.92, 2.92, 2.92, 2.92, 2.92, 2.92]}, "next_atom_beyond_those_A": 4.11, "Voronoi_volume_A3": 17.6, "from_the_nearest_Ag_site_A": 0.01, "Bader_charge_e": -0.69}, "over_the_lowest_form_eV": {"r²SCAN": 0.0}}], "lowest_form_over_the_lowest_state_of_S_here_eV": {"r²SCAN": 0.0, "PBEsol": 0.0, "RPBE": 0.0}}, {"defect": "S in place of Ag, with one Ag vacancy", "searched": {"PET-MAD": {"starts": 20, "forms": 5, "paths": 9}, "r²SCAN": {"forms": 1, "paths": 2}}, "forms": [{"form": "A", "S": {"neighbours_A": {"Ag": [2.71, 2.72, 2.73, 2.73, 2.92, 2.93, 3.08, 3.1, 3.1, 3.1, 3.21]}, "next_atom_beyond_those_A": 3.87, "Voronoi_volume_A3": 19.2, "from_the_nearest_Ag_site_A": 0.34, "Bader_charge_e": -0.69}, "emptiest_Ag_site_before_it_was_emptied": {"neighbours_A": {"Ag": [2.9, 2.9, 2.9, 2.9, 2.9, 2.9, 2.9, 2.9, 2.9, 2.9, 2.9, 2.9]}, "next_atom_beyond_those_A": 4.11, "Voronoi_volume_A3": 17.3}, "nearest_atom_to_that_site_now_A": 2.56, "S_to_that_A": 2.56, "over_the_lowest_form_eV": {"r²SCAN": 0.0}}], "lowest_form_over_the_lowest_state_of_S_here_eV": {"r²SCAN": 0.61, "PBEsol": 0.77, "RPBE": 0.46}, "main_hops": [{"hop": 1, "between_forms": ["A", "A"], "atoms_that_move_A": [["S", 2.22]], "S_at_the_top": {"neighbours_A": {"Ag": [2.56, 2.56, 2.57, 2.57]}, "next_atom_beyond_those_A": 3.2, "Voronoi_volume_A3": 21.3, "Bader_charge_e": -0.69}, "top_over_its_two_ends_eV": {"r²SCAN": [0.16, 0.16]}, "top_over_the_lowest_form_eV": {"r²SCAN": 0.16}}, {"hop": 2, "between_forms": ["A", "A"], "atoms_that_move_A": [["Ag", 2.81]], "Ag_at_the_top": {"neighbours_A": {"S": [2.54], "Ag": [2.7, 2.7, 2.7, 3.12, 3.12, 3.18, 3.18]}, "next_atom_beyond_those_A": 3.73, "Voronoi_volume_A3": 21.7, "Bader_charge_e": 0.13}, "top_over_its_two_ends_eV": {"r²SCAN": [0.53, 0.53]}, "top_over_the_lowest_form_eV": {"r²SCAN": 0.53}}], "lowest_route_in_any_direction": {"hops_in_a_repeat": 4, "repeat_A": 2.9, "highest_hop": 2, "migration_barrier_eV": {"r²SCAN": 0.53, "PBEsol": 0.61, "RPBE": 0.44}}}, {"defect": "S as an interstitial, or on a site beside an interstitial Ag atom", "searched": {"PET-MAD": {"starts": 44, "forms": 3, "paths": 25}, "r²SCAN": {"forms": 2, "paths": 2, "further_tops_looked_at": 2}}, "forms": [{"form": "A", "S": {"neighbours_A": {"Ag": [2.42, 2.42, 2.42, 2.42, 2.42, 2.43]}, "next_atom_beyond_those_A": 3.58, "Voronoi_volume_A3": 14.0, "from_the_nearest_Ag_site_A": 2.05, "Bader_charge_e": -0.67}, "over_the_lowest_form_eV": {"r²SCAN": 0.0}}, {"form": "B", "S": {"neighbours_A": {"Ag": [2.32, 2.32, 2.32, 2.34]}, "next_atom_beyond_those_A": 3.36, "Voronoi_volume_A3": 16.2, "from_the_nearest_Ag_site_A": 1.74, "Bader_charge_e": -0.59}, "over_the_lowest_form_eV": {"r²SCAN": 0.47}}], "lowest_form_over_the_lowest_state_of_S_here_eV": {"r²SCAN": 1.46, "PBEsol": 1.69, "RPBE": 1.12}, "main_hops": [{"hop": 1, "between_forms": ["A", "B"], "atoms_that_move_A": [["S", 1.78]], "S_at_the_top": {"neighbours_A": {"Ag": [2.31, 2.31, 2.32, 2.37]}, "next_atom_beyond_those_A": 3.26, "Voronoi_volume_A3": 16.1, "Bader_charge_e": -0.59}, "top_over_its_two_ends_eV": {"r²SCAN": [0.47, 0.0]}, "top_over_the_lowest_form_eV": {"r²SCAN": 0.47}}], "lowest_route_in_any_direction": {"hops_in_a_repeat": 2, "repeat_A": 2.9, "highest_hop": 1, "migration_barrier_eV": {"r²SCAN": 0.47, "PBEsol": 0.5, "RPBE": 0.37}}}], "at_the_boundary": [{"defect": "S on a site", "searched": {"PET-MAD": {"starts": 35, "forms": 19}, "r²SCAN": {"forms": 3}}, "forms": [{"form": "A", "S": {"height_A": 0.04, "neighbours_A": {"Ag": [2.59, 2.65, 2.66, 2.72, 2.8, 2.81, 2.82, 2.87]}, "next_atom_beyond_those_A": 3.42, "Voronoi_volume_A3": 17.8, "from_the_nearest_Ag_site_A": 0.64, "Bader_charge_e": -0.7}, "over_the_lowest_form_eV": {"r²SCAN": 0.0}}, {"form": "B", "S": {"height_A": 0.05, "neighbours_A": {"Ag": [2.58, 2.65, 2.67, 2.72, 2.8, 2.81, 2.82, 2.88]}, "next_atom_beyond_those_A": 3.42, "Voronoi_volume_A3": 17.8, "from_the_nearest_Ag_site_A": 0.66, "Bader_charge_e": -0.71}, "over_the_lowest_form_eV": {"r²SCAN": 0.01}}], "lowest_form_over_the_lowest_state_of_S_here_eV": {"r²SCAN": 0.0, "PBEsol": 0.0, "RPBE": 0.0}}, {"defect": "S in place of Ag, with one Ag vacancy", "searched": {"PET-MAD": {"starts": 292, "forms": 359, "paths": 1094}, "r²SCAN": {"forms": 35, "paths": 31, "further_tops_looked_at": 62}}, "forms": [{"form": "A", "S": {"height_A": 0.47, "neighbours_A": {"Ag": [2.6, 2.65, 2.69, 2.73, 2.74, 2.75, 2.88, 2.92]}, "next_atom_beyond_those_A": 3.64, "Voronoi_volume_A3": 18.4, "from_the_nearest_Ag_site_A": 0.6, "Bader_charge_e": -0.71}, "emptiest_Ag_site_before_it_was_emptied": {"height_A": 0.56, "neighbours_A": {"Ag": [2.69, 2.73, 2.78, 2.78, 2.79, 2.79, 2.82, 2.86, 2.93, 2.93]}, "next_atom_beyond_those_A": 3.7, "Voronoi_volume_A3": 16.9}, "nearest_atom_to_that_site_now_A": 2.28, "S_to_that_A": 2.28, "host_atoms_well_off_their_sites": 1, "over_the_lowest_form_eV": {"r²SCAN": 0.0}}, {"form": "B", "S": {"height_A": 0.47, "neighbours_A": {"Ag": [2.61, 2.65, 2.69, 2.73, 2.73, 2.76, 2.88, 2.9]}, "next_atom_beyond_those_A": 3.65, "Voronoi_volume_A3": 18.4, "from_the_nearest_Ag_site_A": 1.74, "Bader_charge_e": -0.71}, "emptiest_Ag_site_before_it_was_emptied": {"height_A": 0.44, "neighbours_A": {"Ag": [2.7, 2.72, 2.78, 2.81, 2.85, 2.85, 2.85, 2.94, 3.01, 3.22, 3.32]}, "next_atom_beyond_those_A": 3.94, "Voronoi_volume_A3": 18.0}, "nearest_atom_to_that_site_now_A": 1.79, "S_to_that_A": 1.79, "over_the_lowest_form_eV": {"r²SCAN": 0.02}}, {"form": "C", "S": {"height_A": 0.46, "neighbours_A": {"Ag": [2.62, 2.64, 2.76, 2.77, 2.78, 2.79, 2.84, 2.84]}, "next_atom_beyond_those_A": 3.51, "Voronoi_volume_A3": 18.6, "from_the_nearest_Ag_site_A": 0.53, "Bader_charge_e": -0.71}, "emptiest_Ag_site_before_it_was_emptied": {"height_A": 0.56, "neighbours_A": {"Ag": [2.69, 2.73, 2.78, 2.78, 2.79, 2.79, 2.82, 2.86, 2.93, 2.93]}, "next_atom_beyond_those_A": 3.7, "Voronoi_volume_A3": 16.9}, "nearest_atom_to_that_site_now_A": 2.25, "S_to_that_A": 2.3, "host_atoms_well_off_their_sites": 1, "over_the_lowest_form_eV": {"r²SCAN": 0.06}}, {"form": "D", "S": {"height_A": 0.08, "neighbours_A": {"Ag": [2.56, 2.59, 2.6, 2.68, 2.68, 2.77, 3.05]}, "next_atom_beyond_those_A": 3.38, "Voronoi_volume_A3": 18.5, "from_the_nearest_Ag_site_A": 1.39, "Bader_charge_e": -0.71}, "emptiest_Ag_site_before_it_was_emptied": {"height_A": 0.56, "neighbours_A": {"Ag": [2.69, 2.73, 2.78, 2.78, 2.79, 2.79, 2.82, 2.86, 2.93, 2.93]}, "next_atom_beyond_those_A": 3.7, "Voronoi_volume_A3": 16.9}, "nearest_atom_to_that_site_now_A": 2.27, "S_to_that_A": 3.24, "host_atoms_well_off_their_sites": 1, "over_the_lowest_form_eV": {"r²SCAN": 0.32}}, {"form": "E", "S": {"height_A": 0.5, "neighbours_A": {"Ag": [2.69, 2.69, 2.76, 2.79, 2.8, 2.82, 2.85, 2.86, 2.9, 2.92]}, "next_atom_beyond_those_A": 3.77, "Voronoi_volume_A3": 16.8, "from_the_nearest_Ag_site_A": 0.07, "Bader_charge_e": -0.7}, "emptiest_Ag_site_before_it_was_emptied": {"height_A": 0.56, "neighbours_A": {"Ag": [2.69, 2.73, 2.78, 2.78, 2.79, 2.79, 2.82, 2.86, 2.93, 2.93]}, "next_atom_beyond_those_A": 3.7, "Voronoi_volume_A3": 16.9}, "nearest_atom_to_that_site_now_A": 2.3, "S_to_that_A": 4.68, "over_the_lowest_form_eV": {"r²SCAN": 0.38}}, {"form": "F", "S": {"height_A": 0.96, "neighbours_A": {"Ag": [2.54, 2.56, 2.56, 2.63, 2.71, 2.95, 3.16]}, "next_atom_beyond_those_A": 3.39, "Voronoi_volume_A3": 19.3, "from_the_nearest_Ag_site_A": 1.06, "Bader_charge_e": -0.69}, "emptiest_Ag_site_before_it_was_emptied": {"height_A": 0.44, "neighbours_A": {"Ag": [2.7, 2.72, 2.78, 2.81, 2.85, 2.85, 2.85, 2.94, 3.01, 3.22, 3.32]}, "next_atom_beyond_those_A": 3.94, "Voronoi_volume_A3": 18.0}, "nearest_atom_to_that_site_now_A": 2.28, "S_to_that_A": 2.46, "over_the_lowest_form_eV": {"r²SCAN": 0.4}}, {"form": "G", "S": {"height_A": 0.34, "neighbours_A": {"Ag": [2.65, 2.65, 2.66, 2.67, 2.68, 3.01]}, "next_atom_beyond_those_A": 3.45, "Voronoi_volume_A3": 20.1, "from_the_nearest_Ag_site_A": 1.0, "Bader_charge_e": -0.68}, "emptiest_Ag_site_before_it_was_emptied": {"height_A": 0.56, "neighbours_A": {"Ag": [2.69, 2.73, 2.78, 2.78, 2.79, 2.79, 2.82, 2.86, 2.93, 2.93]}, "next_atom_beyond_those_A": 3.7, "Voronoi_volume_A3": 16.9}, "nearest_atom_to_that_site_now_A": 1.86, "S_to_that_A": 1.86, "over_the_lowest_form_eV": {"r²SCAN": 0.42}}], "main_hops": [{"hop": 1, "between_forms": ["one that isn't listed", "one that isn't listed"], "atoms_that_move_A": [["Ag", 2.63], ["Ag", 2.33], ["Ag", 2.04], ["S", 1.39]], "S_at_the_top": {"height_A": 0.4, "neighbours_A": {"Ag": [2.6, 2.6, 2.63, 2.72, 2.78, 2.81, 2.96, 3.21]}, "next_atom_beyond_those_A": 3.39, "Voronoi_volume_A3": 18.5, "Bader_charge_e": -0.71}}, {"hop": 2, "between_forms": ["G", "E"], "atoms_that_move_A": [["Ag", 2.04], ["S", 1.8]], "S_at_the_top": {"height_A": 0.04, "neighbours_A": {"Ag": [2.62, 2.66, 2.67, 2.67, 2.77, 2.78]}, "next_atom_beyond_those_A": 3.19, "Voronoi_volume_A3": 19.4, "Bader_charge_e": -0.69}, "top_over_its_two_ends_eV": {"r²SCAN": [0.11, 0.16]}, "top_over_the_lowest_form_eV": {"r²SCAN": 0.53}}, {"hop": 3, "between_forms": ["one that isn't listed", "G"], "atoms_that_move_A": [["Ag", 3.05], ["Ag", 2.19], ["S", 1.78], ["Ag", 0.97]], "S_at_the_top": {"height_A": 0.04, "neighbours_A": {"Ag": [2.62, 2.66, 2.67, 2.67, 2.78, 2.78]}, "next_atom_beyond_those_A": 3.18, "Voronoi_volume_A3": 19.4, "Bader_charge_e": -0.69}, "top_over_the_lowest_form_eV": {"r²SCAN": 0.53}}, {"hop": 4, "between_forms": ["one that isn't listed", "one that isn't listed"], "atoms_that_move_A": [["Ag", 2.08]], "Ag_at_the_top": {"height_A": 0.13, "neighbours_A": {"Ag": [2.63, 2.68, 2.72, 2.77, 2.79, 2.86, 2.95, 3.08]}, "next_atom_beyond_those_A": 3.48, "Voronoi_volume_A3": 19.4, "Bader_charge_e": -0.02}, "top_over_the_lowest_form_eV": {"r²SCAN": 0.54}}, {"hop": 5, "between_forms": ["one that isn't listed", "one that isn't listed"], "atoms_that_move_A": [["Ag", 2.41], ["Ag", 1.16]], "Ag_at_the_top": {"height_A": 2.8, "neighbours_A": {"Ag": [2.65, 2.65, 2.69, 2.95, 2.98, 3.0, 3.19, 3.21]}, "next_atom_beyond_those_A": 3.5, "Voronoi_volume_A3": 20.7, "Bader_charge_e": 0.04}, "top_over_the_lowest_form_eV": {"r²SCAN": 0.59}}, {"hop": 6, "between_forms": ["one that isn't listed", "F"], "atoms_that_move_A": [["S", 2.14]], "S_at_the_top": {"height_A": 0.95, "neighbours_A": {"Ag": [2.46, 2.51, 2.54, 2.63, 2.76, 3.04, 3.13]}, "next_atom_beyond_those_A": 3.5, "Voronoi_volume_A3": 19.6, "Bader_charge_e": -0.7}, "top_over_the_lowest_form_eV": {"r²SCAN": 0.59}}, {"hop": 7, "between_forms": ["D", "F"], "atoms_that_move_A": [["Ag", 2.48], ["Ag", 1.9], ["S", 1.4], ["Ag", 0.83]], "S_at_the_top": {"height_A": 0.84, "neighbours_A": {"Ag": [2.54, 2.56, 2.59, 2.6, 2.78, 2.95]}, "next_atom_beyond_those_A": 3.2, "Voronoi_volume_A3": 19.4, "Bader_charge_e": -0.68}, "top_over_its_two_ends_eV": {"r²SCAN": [0.32, 0.23]}, "top_over_the_lowest_form_eV": {"r²SCAN": 0.64}}], "lowest_route_along_[001]": {"hops_in_a_repeat": 15, "repeat_A": {"[001]": 8.21, "[1-20]": 0.0}, "highest_hop": 4, "migration_barrier_eV": {"r²SCAN": 0.54, "PBEsol": 0.62, "RPBE": 0.48}}, "lowest_route_along_[1-20]": {"hops_in_a_repeat": 16, "repeat_A": {"[001]": 0.0, "[1-20]": 9.18}, "highest_hop": 7, "migration_barrier_eV": {"r²SCAN": 0.64, "PBEsol": 0.77, "RPBE": 0.52}}}, {"defect": "S as an interstitial, or on a site beside an interstitial Ag atom", "searched": {"PET-MAD": {"starts": 257, "forms": 107, "paths": 1582}, "r²SCAN": {"forms": 34, "paths": 27, "further_tops_looked_at": 43}}, "forms": [{"form": "A", "S": {"height_A": 0.88, "neighbours_A": {"Ag": [2.5, 2.57, 2.65, 2.66, 2.77, 2.85, 2.86, 2.92, 3.1]}, "next_atom_beyond_those_A": 3.59, "Voronoi_volume_A3": 16.6, "from_the_nearest_Ag_site_A": 0.62, "Bader_charge_e": -0.7}, "Ag_atom_farthest_off_a_site": {"height_A": 0.96, "neighbours_A": {"Ag": [2.6, 2.66, 2.75, 2.78, 2.82, 2.82, 2.85, 2.92, 2.95, 3.16]}, "next_atom_beyond_those_A": 3.74, "Voronoi_volume_A3": 17.1, "from_the_nearest_Ag_site_A": 2.11}, "S_to_that_A": 3.96, "host_atoms_well_off_their_sites": 6, "over_the_lowest_form_eV": {"r²SCAN": 0.0}}, {"form": "B", "S": {"height_A": 0.87, "neighbours_A": {"Ag": [2.5, 2.56, 2.63, 2.66, 2.79, 2.85, 2.86, 2.92, 3.1]}, "next_atom_beyond_those_A": 3.57, "Voronoi_volume_A3": 16.6, "from_the_nearest_Ag_site_A": 0.74, "Bader_charge_e": -0.7}, "Ag_atom_farthest_off_a_site": {"height_A": 0.93, "neighbours_A": {"Ag": [2.6, 2.65, 2.76, 2.79, 2.79, 2.83, 2.85, 2.86, 2.9, 3.09]}, "next_atom_beyond_those_A": 3.74, "Voronoi_volume_A3": 16.8, "from_the_nearest_Ag_site_A": 2.15}, "S_to_that_A": 4.63, "host_atoms_well_off_their_sites": 5, "over_the_lowest_form_eV": {"r²SCAN": 0.01}}, {"form": "C", "S": {"height_A": 0.87, "neighbours_A": {"Ag": [2.5, 2.57, 2.64, 2.65, 2.79, 2.84, 2.88, 2.91, 3.08]}, "next_atom_beyond_those_A": 3.6, "Voronoi_volume_A3": 16.6, "from_the_nearest_Ag_site_A": 0.62, "Bader_charge_e": -0.71}, "Ag_atom_farthest_off_a_site": {"height_A": 0.96, "neighbours_A": {"Ag": [2.6, 2.66, 2.75, 2.78, 2.81, 2.82, 2.85, 2.92, 2.95, 3.17]}, "next_atom_beyond_those_A": 3.74, "Voronoi_volume_A3": 17.1, "from_the_nearest_Ag_site_A": 2.12}, "S_to_that_A": 3.97, "host_atoms_well_off_their_sites": 6, "over_the_lowest_form_eV": {"r²SCAN": 0.02}}, {"form": "D", "S": {"height_A": 0.87, "neighbours_A": {"Ag": [2.5, 2.57, 2.64, 2.64, 2.78, 2.82, 2.93, 2.93, 3.07]}, "next_atom_beyond_those_A": 3.61, "Voronoi_volume_A3": 16.6, "from_the_nearest_Ag_site_A": 0.94, "Bader_charge_e": -0.7}, "Ag_atom_farthest_off_a_site": {"height_A": 0.54, "neighbours_A": {"S": [2.64], "Ag": [2.77, 2.82, 2.83, 2.84, 2.9, 2.92, 2.94, 2.95, 3.03, 3.1, 3.13]}, "next_atom_beyond_those_A": 4.0, "Voronoi_volume_A3": 17.1, "from_the_nearest_Ag_site_A": 1.76}, "S_to_that_A": 2.64, "host_atoms_well_off_their_sites": 5, "over_the_lowest_form_eV": {"r²SCAN": 0.02}}, {"form": "E", "S": {"height_A": 0.94, "neighbours_A": {"Ag": [2.53, 2.53, 2.58, 2.61, 2.7, 2.7, 2.87, 2.89, 3.04]}, "next_atom_beyond_those_A": 3.55, "Voronoi_volume_A3": 15.8, "from_the_nearest_Ag_site_A": 0.75, "Bader_charge_e": -0.68}, "Ag_atom_farthest_off_a_site": {"height_A": 0.78, "neighbours_A": {"S": [2.53], "Ag": [2.69, 2.7, 2.73, 2.82, 2.82, 2.85, 2.88, 2.92]}, "next_atom_beyond_those_A": 3.32, "Voronoi_volume_A3": 16.8, "from_the_nearest_Ag_site_A": 1.78}, "S_to_that_A": 2.53, "host_atoms_well_off_their_sites": 2, "over_the_lowest_form_eV": {"r²SCAN": 0.14}}, {"form": "F", "S": {"height_A": 0.98, "neighbours_A": {"Ag": [2.5, 2.55, 2.56, 2.73, 2.73, 2.8, 2.81, 2.82, 2.82]}, "next_atom_beyond_those_A": 3.31, "Voronoi_volume_A3": 15.4, "from_the_nearest_Ag_site_A": 0.95, "Bader_charge_e": -0.69}, "Ag_atom_farthest_off_a_site": {"height_A": 0.75, "neighbours_A": {"S": [2.56], "Ag": [2.69, 2.72, 2.72, 2.79, 2.84, 2.89, 2.96, 2.96, 3.11, 3.19]}, "next_atom_beyond_those_A": 3.65, "Voronoi_volume_A3": 16.8, "from_the_nearest_Ag_site_A": 1.73}, "S_to_that_A": 2.56, "host_atoms_well_off_their_sites": 3, "over_the_lowest_form_eV": {"r²SCAN": 0.16}}, {"form": "G", "S": {"height_A": 1.52, "neighbours_A": {"Ag": [2.57, 2.68, 2.68, 2.79, 2.81, 2.82, 2.95, 2.97, 3.01]}, "next_atom_beyond_those_A": 3.5, "Voronoi_volume_A3": 18.2, "from_the_nearest_Ag_site_A": 1.01, "Bader_charge_e": -0.7}, "Ag_atom_farthest_off_a_site": {"height_A": 0.75, "neighbours_A": {"S": [2.57], "Ag": [2.64, 2.64, 2.74, 2.75, 2.84, 3.04, 3.06, 3.08, 3.18]}, "next_atom_beyond_those_A": 3.62, "Voronoi_volume_A3": 17.6, "from_the_nearest_Ag_site_A": 1.78}, "S_to_that_A": 2.57, "host_atoms_well_off_their_sites": 1, "over_the_lowest_form_eV": {"r²SCAN": 0.4}}], "main_hops": [{"hop": 1, "between_forms": ["E", "F"], "atoms_that_move_A": [["S", 4.51]], "S_at_the_top": {"height_A": 0.47, "neighbours_A": {"Ag": [2.41, 2.52, 2.56, 2.57, 2.66, 2.67]}, "next_atom_beyond_those_A": 3.11, "Voronoi_volume_A3": 17.0, "Bader_charge_e": -0.68}, "top_over_its_two_ends_eV": {"r²SCAN": [0.22, 0.21]}, "top_over_the_lowest_form_eV": {"r²SCAN": 0.36}}, {"hop": 2, "between_forms": ["F", "one that isn't listed"], "atoms_that_move_A": [["S", 2.71], ["Ag", 1.79]], "S_at_the_top": {"height_A": 1.09, "neighbours_A": {"Ag": [2.55, 2.6, 2.62, 3.03, 3.06, 3.07, 3.09, 3.12, 3.14, 3.16, 3.22]}, "next_atom_beyond_those_A": 4.03, "Voronoi_volume_A3": 19.0, "Bader_charge_e": -0.7}, "top_over_the_lowest_form_eV": {"r²SCAN": 0.4}}, {"hop": 3, "between_forms": ["G", "one that isn't listed"], "atoms_that_move_A": [["S", 1.43]], "S_at_the_top": {"height_A": 1.06, "neighbours_A": {"Ag": [2.55, 2.59, 2.64, 2.97, 2.98, 3.03, 3.15, 3.17, 3.18, 3.2, 3.23]}, "next_atom_beyond_those_A": 4.01, "Voronoi_volume_A3": 19.0, "Bader_charge_e": -0.7}}, {"hop": 4, "between_forms": ["one that isn't listed", "one that isn't listed"], "atoms_that_move_A": [["S", 2.57], ["Ag", 1.86], ["Ag", 1.47], ["Ag", 1.15], ["Ag", 1.15], ["Ag", 1.02], ["Ag", 0.99], ["Ag", 0.88]], "S_at_the_top": {"height_A": 1.42, "neighbours_A": {"Ag": [2.58, 2.61, 2.66, 2.86, 2.89, 2.9, 2.99, 3.03, 3.21, 3.28]}, "next_atom_beyond_those_A": 3.69, "Voronoi_volume_A3": 18.9, "Bader_charge_e": -0.69}, "top_over_the_lowest_form_eV": {"r²SCAN": 0.48}}, {"hop": 5, "between_forms": ["G", "D"], "atoms_that_move_A": [["S", 2.59], ["Ag", 1.83], ["Ag", 1.51], ["Ag", 1.16], ["Ag", 1.13], ["Ag", 1.0], ["Ag", 0.98], ["Ag", 0.87]], "S_at_the_top": {"height_A": 1.49, "neighbours_A": {"Ag": [2.61, 2.63, 2.67, 2.81, 2.86, 2.87, 2.95, 3.05, 3.11]}, "next_atom_beyond_those_A": 3.38, "Voronoi_volume_A3": 18.9, "Bader_charge_e": -0.69}, "top_over_its_two_ends_eV": {"r²SCAN": [0.09, 0.47]}}], "lowest_route_along_[001]": {"highest_hop": 5, "migration_barrier_eV": {"r²SCAN": 0.49, "PBEsol": 0.61, "RPBE": 0.43}}, "lowest_route_along_[1-20]": {"highest_hop": 1, "migration_barrier_eV": {"r²SCAN": 0.36, "PBEsol": 0.44, "RPBE": 0.26}}}], "result": {"in the perfect crystal": {"carried_in_r²SCAN_by": "S in place of Ag, with one Ag vacancy", "activation_energy_eV": {"r²SCAN": 1.14, "PBEsol": 1.38, "RPBE": 0.9}}, "along [001]": {"carried_in_r²SCAN_by": "S in place of Ag, with one Ag vacancy", "activation_energy_eV": {"r²SCAN": 0.66, "PBEsol": 0.73, "RPBE": 0.53}}, "along [1-20]": {"carried_in_r²SCAN_by": "S as an interstitial, or on a site beside an interstitial Ag atom", "activation_energy_eV": {"r²SCAN": 0.55, "PBEsol": 0.64, "RPBE": 0.42}}, "segregation_energy_eV_negative_if_bound": {"r²SCAN": -0.57, "PBEsol": -0.64, "RPBE": -0.51}, "easiest_top_over_the_lowest_state_in_the_perfect_crystal_eV": {"r²SCAN": -0.01, "PBEsol": 0.0, "RPBE": -0.09}, "easiest_direction_less_the_perfect_crystal_eV": {"r²SCAN": -0.59, "PBEsol": -0.74, "RPBE": -0.47}, "agreement": "The methods agree on the sign. In r²SCAN, PBEsol and RPBE the activation energy is lower along the boundary. They span 0.27 eV, or 36% of the largest.", "with_the_segregation_energy_counted": {"about": "That difference plus the segregation energy is the change in the activation energy of the flux of S, while it's dilute and in equilibrium with the perfect crystal. A strongly bound one soon fills its sites, and then gains less.", "easiest_direction_less_the_perfect_crystal_eV": {"r²SCAN": -1.16, "PBEsol": -1.39, "RPBE": -0.98}, "agreement": "The methods agree on the sign. In r²SCAN, PBEsol and RPBE that flux has a lower activation energy along the boundary. They span 0.41 eV, or 29% of the largest."}, "log10_rates": {"about": "The common logarithm of (kT/h) exp(−E/kT), per second, with that activation energy as E. The prefactor is assumed, and entropies and correlation are left out, so it may be off by a few powers of ten.", "at_100_C": {"easiest direction": {"r²SCAN": 5.5, "PBEsol": 4.2, "RPBE": 7.2, "spread": 3.0}, "perfect crystal": {"r²SCAN": -2.5, "PBEsol": -5.7, "RPBE": 0.7, "spread": 6.4}}, "at_400_C": {"easiest direction": {"r²SCAN": 9.0, "PBEsol": 8.4, "RPBE": 10.0, "spread": 1.6}, "perfect crystal": {"r²SCAN": 4.6, "PBEsol": 2.8, "RPBE": 6.4, "spread": 3.6}}}}, "structures": {"of": "S as an interstitial, or on a site beside an interstitial Ag atom, at the boundary, relaxed in r²SCAN", "cell_A": [[8.2101, 0.0, 0.0], [0.0, 9.1792, 0.0], [0.0, 0.0, 27.2499]], "boundary_at_z_A": 13.62, "symbols": "Ag Ag Ag Ag Ag Ag Ag Ag Ag Ag Ag Ag Ag Ag Ag Ag Ag Ag Ag Ag Ag Ag Ag Ag Ag Ag Ag Ag Ag Ag Ag Ag Ag Ag Ag Ag Ag Ag Ag Ag Ag Ag Ag Ag Ag Ag Ag Ag Ag Ag Ag Ag Ag Ag Ag Ag Ag Ag Ag Ag Ag Ag Ag Ag Ag Ag Ag Ag Ag Ag Ag Ag Ag Ag Ag Ag Ag Ag Ag Ag Ag Ag Ag Ag Ag Ag Ag Ag Ag Ag Ag Ag Ag Ag Ag Ag Ag Ag Ag Ag Ag Ag Ag Ag Ag Ag Ag Ag Ag Ag Ag Ag Ag Ag Ag Ag S", "lowest_form_A": [[0.47, 8.31, 0.43], [5.67, 8.31, 0.44], [3.07, 3.77, 0.56], [7.18, 5.92, 0.77], [3.08, 6.4, 1.29], [1.12, 1.72, 1.3], [5.04, 1.73, 1.3], [5.04, 6.32, 25.95], [1.12, 6.31, 25.95], [3.08, 1.81, 25.96], [7.18, 1.33, 26.48], [3.07, 8.36, 26.69], [5.67, 3.72, 26.81], [0.47, 3.72, 26.82], [3.08, 9.08, 2.18], [5.15, 4.56, 2.21], [0.99, 4.57, 2.21], [7.18, 0.11, 2.43], [0.96, 7.29, 3.04], [7.18, 2.78, 3.02], [5.18, 7.29, 3.04], [3.07, 2.7, 3.15], [7.18, 5.48, 3.97], [3.07, 5.46, 3.99], [1.07, 0.86, 4.05], [5.07, 0.86, 4.06], [5.14, 3.61, 4.92], [3.06, 8.16, 4.91], [1.0, 3.6, 4.92], [7.17, 8.17, 4.98], [1.01, 6.34, 5.81], [5.12, 6.34, 5.8], [7.17, 1.75, 5.8], [3.07, 1.76, 5.88], [3.06, 4.49, 6.72], [7.17, 4.49, 6.73], [1.02, 9.07, 6.75], [5.1, 9.06, 6.76], [5.13, 2.64, 7.65], [3.06, 7.21, 7.64], [0.99, 2.63, 7.64], [7.16, 7.21, 7.66], [1.0, 5.37, 8.56], [5.11, 5.37, 8.54], [7.16, 0.77, 8.54], [3.06, 0.78, 8.59], [3.03, 3.53, 9.43], [7.18, 3.51, 9.48], [5.1, 8.1, 9.48], [1.01, 8.11, 9.44], [5.14, 1.66, 10.36], [3.06, 6.24, 10.38], [0.96, 1.64, 10.38], [7.14, 6.24, 10.37], [0.96, 4.4, 11.34], [7.15, -0.2, 11.3], [3.05, -0.18, 11.34], [5.12, 4.37, 11.26], [7.14, 2.56, 12.26], [5.12, 7.19, 12.18], [0.99, 7.2, 12.1], [5.19, 0.72, 13.09], [3.02, 5.16, 13.03], [9.25, 6.26, 14.59], [9.1, 0.68, 13.13], [3.03, 1.72, 14.54], [7.12, 5.27, 13.09], [0.78, 3.36, 14.3], [5.49, 3.1, 14.61], [7.12, 8.14, 14.3], [3.16, 8.07, 14.17], [5.12, 0.29, 15.89], [3.02, 4.5, 15.86], [7.26, 4.85, 15.99], [1.11, 9.15, 15.87], [7.33, 1.94, 16.52], [1.1, 6.54, 17.17], [3.08, 1.93, 17.13], [5.13, 6.63, 16.9], [1.02, 3.74, 17.68], [5.22, 3.71, 17.63], [7.19, 8.38, 17.6], [3.12, 8.36, 17.76], [3.18, 5.51, 18.65], [5.24, 0.99, 18.66], [7.16, 5.61, 18.72], [0.97, 0.96, 18.64], [7.22, 2.82, 19.49], [3.1, 2.84, 19.67], [1.03, 7.46, 19.7], [5.16, 7.44, 19.58], [5.16, 4.63, 20.47], [1.04, 4.66, 20.44], [7.19, 0.07, 20.51], [3.1, 0.09, 20.5], [3.11, 6.48, 21.37], [5.17, 1.89, 21.41], [7.19, 6.49, 21.46], [1.02, 1.88, 21.41], [7.21, 3.7, 22.24], [3.08, 3.7, 22.34], [1.03, 8.33, 22.36], [5.15, 8.32, 22.32], [5.1, 5.54, 23.19], [1.08, 5.55, 23.18], [3.09, 0.98, 23.24], [7.19, 0.98, 23.3], [3.08, 7.35, 24.1], [5.19, 2.77, 24.19], [7.19, 7.44, 24.24], [0.98, 2.77, 24.19], [7.19, 4.75, 24.82], [1.01, 9.21, 25.05], [5.15, 9.2, 25.04], [3.08, 4.51, 25.07], [3.03, 2.57, 12.03], [4.98, 5.91, 14.51]], "top_of_the_easiest_route_A": [[0.47, 8.31, 0.43], [5.67, 8.31, 0.44], [3.07, 3.77, 0.56], [7.18, 5.92, 0.77], [3.08, 6.4, 1.29], [1.12, 1.72, 1.3], [5.04, 1.73, 1.3], [5.04, 6.32, 25.95], [1.12, 6.31, 25.95], [3.08, 1.81, 25.96], [7.18, 1.33, 26.48], [3.07, 8.36, 26.69], [5.67, 3.72, 26.81], [0.47, 3.72, 26.82], [3.08, 9.08, 2.18], [5.15, 4.58, 2.21], [1.0, 4.59, 2.21], [7.18, 0.12, 2.43], [0.97, 7.32, 3.05], [7.19, 2.81, 3.03], [5.18, 7.31, 3.05], [3.08, 2.71, 3.15], [7.18, 5.52, 3.95], [3.08, 5.49, 4.0], [1.07, 0.89, 4.06], [5.09, 0.89, 4.06], [5.14, 3.65, 4.92], [3.08, 8.2, 4.92], [1.02, 3.64, 4.92], [7.19, 8.21, 5.0], [1.02, 6.38, 5.82], [5.14, 6.39, 5.82], [7.18, 1.8, 5.81], [3.08, 1.79, 5.86], [3.08, 4.54, 6.74], [7.18, 4.57, 6.7], [1.03, 9.12, 6.77], [5.13, 9.11, 6.77], [5.12, 2.7, 7.64], [3.08, 7.26, 7.65], [1.04, 2.7, 7.64], [7.18, 7.28, 7.72], [1.04, 5.44, 8.57], [5.12, 5.44, 8.57], [7.18, 0.87, 8.54], [3.08, 0.84, 8.56], [3.08, 3.61, 9.52], [7.18, 3.64, 9.36], [5.08, 8.16, 9.49], [1.07, 8.16, 9.49], [5.06, 1.74, 10.37], [3.08, 6.36, 10.41], [1.09, 1.73, 10.36], [7.18, 6.28, 10.46], [1.01, 4.52, 11.35], [7.18, -0.2, 11.15], [3.08, -0.05, 11.43], [5.15, 4.52, 11.34], [3.06, 2.65, 12.3], [7.19, 2.62, 11.85], [5.09, 7.3, 12.24], [1.06, 7.3, 12.24], [3.08, 5.31, 13.03], [8.86, 5.56, 14.28], [8.85, 0.74, 13.1], [3.08, 0.72, 14.26], [5.5, 5.56, 14.28], [1.29, 2.78, 14.95], [4.88, 2.77, 14.96], [7.19, 7.86, 14.27], [3.08, 7.28, 14.94], [5.21, -0.04, 15.87], [3.09, 4.68, 15.92], [7.19, 4.67, 16.32], [0.95, 9.13, 15.86], [7.19, 1.83, 16.72], [1.04, 6.49, 16.89], [3.08, 1.82, 16.86], [5.13, 6.49, 16.89], [1.1, 3.67, 17.77], [5.07, 3.66, 17.77], [7.19, 8.26, 17.7], [3.08, 8.28, 17.72], [3.08, 5.54, 18.69], [5.16, 0.92, 18.62], [7.19, 5.59, 18.83], [1.0, 0.92, 18.62], [7.19, 2.77, 19.5], [3.08, 2.74, 19.59], [1.03, 7.39, 19.61], [5.13, 7.39, 19.61], [5.11, 4.6, 20.5], [1.05, 4.6, 20.5], [7.19, 0.02, 20.49], [3.08, 0.03, 20.48], [3.08, 6.46, 21.39], [5.15, 1.84, 21.39], [7.18, 6.46, 21.5], [1.02, 1.84, 21.39], [7.19, 3.66, 22.24], [3.08, 3.65, 22.33], [1.02, 8.29, 22.33], [5.14, 8.29, 22.33], [5.08, 5.52, 23.2], [1.08, 5.52, 23.2], [3.08, 0.94, 23.23], [7.18, 0.95, 23.28], [3.08, 7.34, 24.1], [5.19, 2.75, 24.18], [7.18, 7.43, 24.25], [0.97, 2.75, 24.19], [7.18, 4.73, 24.81], [1.01, 9.2, 25.04], [5.15, 9.2, 25.04], [3.08, 4.5, 25.07], [5.53, 0.74, 13.11], [7.18, 3.5, 14.1]]}, "notes_on_the_results": {"doubts": ["For S in place of Ag, with one Ag vacancy, at the boundary: in this narrow cell it can travel through its periodic image, by a closed row of displaced atoms or by leaving a part of itself behind, which is no lone defect's route. Such forms, and the hops whose proposed paths do so, were set aside. ", "For S in place of Ag, with one Ag vacancy, at the boundary: at its highest point along [1-20] the two sides have sheared by 0.4 Å, which one defect couldn't do to a wide boundary, so that barrier may depend on the cell's width.", "For S in place of Ag, with one Ag vacancy, at the boundary: its highest hop along [1-20] moves 4 atoms at once, by 6.6 Å in all, in a cell only 8.2 Å wide, so its barrier may depend on that width.", "For S as an interstitial, or on a site beside an interstitial Ag atom, at the boundary: its highest hop along [001] moves 8 atoms at once, by 11.1 Å in all, in a cell only 8.2 Å wide, so its barrier may depend on that width."]}, "run_times": ["search for forms and paths on the learned potential PET-MAD, 46 runs (107 to 117 atoms): 2 to 1,679 s each on 8 vCPUs (AMD EPYC, Intel Xeon).", "search for forms and paths on the learned potential PET-MAD, 3 runs (115 to 117 atoms): 1,959 to 5,362 s each on 16 vCPUs (AMD EPYC, Intel Xeon).", "r²SCAN relaxations of forms, paths and saddles in the DFT code, 216 runs (107 to 117 atoms): 92 to 4,357 s each on 8 vCPUs (AMD EPYC, AMD EPYC 9755, Intel Xeon).", "r²SCAN single point, with a search for lower electronic states, in the DFT code, 9 runs (107 to 116 atoms): 29 to 38 s each on one H200.", "PBEsol stresses of the perfect crystal, for its lattice, in the DFT code (1 atoms): 7 s on 16 vCPUs (AMD EPYC).", "PBEsol single point, with a search for lower electronic states, in the DFT code, 7 runs (107 to 116 atoms): 19 to 23 s each on one H200.", "RPBE stresses of the perfect crystal, for its lattice, in the DFT code (1 atoms): 5 s on 16 vCPUs (AMD EPYC).", "RPBE single point, with a search for lower electronic states, in the DFT code, 7 runs (107 to 116 atoms): 12 to 22 s each on one H200.", "r²SCAN single point, with a search for lower electronic states, in the DFT code, 20 runs (108 to 117 atoms): 186 to 1,954 s each on 16 vCPUs (AMD EPYC, AMD EPYC 9755, Intel Xeon).", "r²SCAN single point, with a search for lower electronic states, in the DFT code, 8 runs (115 atoms): 33 to 41 s each on one H100.", "PBEsol single point, with a search for lower electronic states, in the DFT code, 5 runs (108 to 116 atoms): 62 to 931 s each on 16 vCPUs (AMD EPYC, Intel Xeon).", "PBEsol single point, with a search for lower electronic states, in the DFT code, 8 runs (115 to 117 atoms): 18 to 29 s each on one H100.", "RPBE single point, with a search for lower electronic states, in the DFT code, 5 runs (108 to 116 atoms): 65 to 464 s each on 16 vCPUs (AMD EPYC, Intel Xeon).", "RPBE single point, with a search for lower electronic states, in the DFT code, 8 runs (115 to 117 atoms): 18 to 29 s each on one H100."]}